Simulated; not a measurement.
{"formula": "K3Gd(BO3)2", "space_group": "Pnnm", "property": "effective masses", "method": {"name": "r²SCAN without spin–orbit coupling or phonons, as the bare bands' conductivity masses, averaged over each edge's carriers at 300 K", "program": "The DFT code and BoltzTraP2 26.3.1", "known_error": "We have no test on magnets, whose masses depend strongly on the functional."}, "notes": ["A carrier's mass is the harmonic mean over directions.", "The distance to the next band is the least at one k-point, among the states within 0.1 eV of the edge.", "A density-of-states mass is that of one band with both spins which would hold as many carriers.", "Spin–orbit coupling on its heavy atoms can change the masses markedly.", "The moments are held in their order, which a real crystal may have lost at 300 K. Another order, even of nearly the same energy, can halve or double a heavy mass.", "The remaining notes are on the crystal's structure and ground state.", "The gap in r²SCAN is typically 20 to 30% too narrow, by our tests.", "r²SCAN can choose the wrong magnetic order, or give one to a crystal that really has none."], "caution": "The crystal's structure or ground state is in some doubt; see the notes after the results.", "structure": {"cell": {"a": 6.837, "b": 9.46, "c": 5.574}, "sites": [["K", "2a", 0, 0, 0], ["K", "4g", 0.229, 0.3319, 0], ["Gd", "2d", 0, 0.5, 0.5], ["B", "4g", 0.238, 0.6658, 0], ["O", "4g", 0.3038, 0.804, 0], ["O", "8h", 0.2038, 0.5967, 0.2147]], "relaxed_in": "r²SCAN", "starting_structure": "a guess, made by putting other elements into another crystal's structure, and relaxing or resizing it with learned potentials"}, "values": {"electron_mass_mₑ": 0.57, "electron_masses_by_direction_mₑ": {"along a": 0.43, "along b": 0.68, "along c": 0.68}, "electron_density_of_states_mass_mₑ": 0.4, "effective_density_of_conduction_states_at_300_K_per_cm3": 6.4e+18, "conduction_bottom_at": "Γ", "distance_to_the_next_conduction_band_of_its_spin_eV": 0.68, "distance_to_the_conduction_bottom_of_the_other_spin_eV": 0.05, "hole_mass_mₑ": 2.4, "hole_masses_by_direction_mₑ": {"along c": 1.6, "along b": 1.8, "along a": 11}, "hole_density_of_states_mass_mₑ": 3.1, "effective_density_of_valence_states_at_300_K_per_cm3": 1.3e+20, "valence_top_at": "Γ", "distance_to_the_next_valence_band_of_its_spin_eV": 0.0, "distance_to_the_valence_top_of_the_other_spin_eV": 0.0}, "ground_state": {"method": "r²SCAN", "program": "dft", "energy_above_hull_meV_per_atom": 0, "magnetic_order": "ferromagnetic", "kind_of_order_is_decided_in_this_method": false}, "notes_on_the_results": {"notes": ["The remaining notes are on the crystal's structure and ground state.", "The magnetic order is undecided, since the lowest states are too close to rank with confidence."]}, "run_times": {"this_property": ["r²SCAN single point with band energies, 5 runs (24 atoms, 120 k-points, spin-polarised): from 21 s (bands at 39 k-points) to 2.0 min (bands at 320 k-points) on 16 vCPUs, summing to 6.2 min.", "BoltzTraP2, band interpolation and Boltzmann transport (24 atoms, 10 bands, 377 irreducible k-points): 7 s on 4 vCPUs (AMD EPYC).", "Together these used 1.7 vCPU-hours."]}}